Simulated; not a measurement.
{"property": "how strain changes a point defect's energies", "host": "bixbyite Y2O3", "formula": "Y2O3", "defect": "Hf on a site of Y paired with a vacancy of Y", "symbol": "Hf_Y–v_Y", "method": "Plane-wave PAW DFT, in a supercell of 160 sites with one k-point away from Γ, Gaussian smearing of 0.01 eV and no symmetry, at 0 K and without vibrations, dispersion or spin–orbit coupling. Each charge starts from its own lowest site, structure and spin, which a search of many sites, rebonded shapes and random moves had found in r²SCAN and HSE06, without strain and with an older build. HSE06 relaxed the atoms to 0.005 eV/Å without strain, and to 0.01 at each strain of the series. DD-r²SCAN and r²SCAN each moved the atoms again, without strain. Each method has its own lattice and elastic constants, and its cutoff's middle is 510 eV in HSE06, 570 eV in DD-r²SCAN and 570 eV in r²SCAN. DD-r²SCAN is a dielectric-dependent global hybrid on r²SCAN, whose 26.7% of exact exchange is the inverse of r²SCAN's optical permittivity. Each relaxed cell was searched for lower electronic states. A strained one starts from the unstrained structure and magnetic order, so another form may come lower under strain. Dipoles come from the stress less the perfect supercell's, averaged over the defect's own symmetry. Charged formation energies have Kumagai and Oba's correction, with r²SCAN's static permittivity and its slope in the strain. Their dipoles take the band edge's own slope, in place of the program's estimated offset.", "known_error": "Against measurements, and as a share of their mean size, HSE06 missed the volumes of 12 dopants in Si, Ge, GaAs and diamond by 20% on average, the pressure shifts of 16 levels in Si, Ge, GaAs and InP by 19%, and the traceless dipoles of 6 defects in Si and diamond by 26%, with every clear sign right. Most of those levels' shifts are largely the band's own. No other host was checked, and so no oxide or nitride.", "definitions": "Strain and stress are positive in tension. The conventional cell's a lies along x and its b in the plane of x and y, and tensors are listed as xx, yy, zz, yz, xz and xy. The elastic dipole is minus the formation energy's slope in the strain, with the atoms' chemical potentials fixed. The relaxation volume is that energy's slope in the pressure, where 1 Å³ is 6.24 meV/GPa. It's the crystal's change of volume at a fixed number of sites. An atom's listed neighbours are only its nearest, and may leave out bonds that are over about a tenth longer. So these volumes and the series leave out the new site that a vacancy's atom may take elsewhere, which its formation volume and enthalpy would include. A charged defect's values depend on where its electrons go, and have the Fermi level tied to the valence band's top unless they name the conduction band. Where a strain splits either edge, dipoles and slopes take its mean, while the series takes the highest valence state and the lowest conduction one. Under biaxial strain the crystal is a film on the named plane with a free face, and under uniaxial stress a bar along the named direction with free sides, both by linear elasticity. Slopes are for the printed orientation under each equivalent plane or direction. The series takes at each sign the one that lowers the energy most, as if the defect could turn. The values hold only for the printed form and its copies under the host's symmetry. Any form on an unlike site or along an unlike bond wasn't strained, though it can lie close in energy and have slopes of the other sign.", "notes": ["By the search it can also take the charge +1 and +2, at which it wasn't strained."], "host_crystal": {"space_group": "Ia-3", "a_b_c_Å": {"HSE06": [10.587, 10.587, 10.587], "DD-r²SCAN": [10.566, 10.566, 10.566], "r²SCAN": [10.609, 10.609, 10.609]}, "volume_per_atom_Å3": {"HSE06": 14.83, "DD-r²SCAN": 14.75, "r²SCAN": 14.93}, "bulk_modulus_GPa": {"HSE06": 149, "DD-r²SCAN": 156, "r²SCAN": 149}, "elastic_constants_in_HSE06_GPa": {"C11": 226, "C12": 110, "C44": 76}, "band_gap_eV": {"HSE06": 5.69, "DD-r²SCAN": 6.87, "r²SCAN": 4.67}, "gap_under_pressure_meV_per_GPa": {"HSE06": 28.9, "DD-r²SCAN": 29.2, "r²SCAN": 27.2}, "dipole_to_add_per_unit_charge_for_the_conduction_band_in_HSE06_eV": [4.3, 4.3, 4.3, 0.0, 0.0, 0.0]}, "states": [{"charge": -2, "net_spin_μB": 0, "structure_in_HSE06": {"point_group_within_0.1_Å": "1", "in_words": "One Hf has 6 O at 1.98 to 2.26 Å, and lies on a site of Y, which in the perfect crystal has 6 neighbours at a mean 2.28 Å. A site of Y, which in the perfect crystal has 6 neighbours at a mean 2.28 Å, is empty, with 6 O at 2.54 to 2.71 Å from its middle. The host's other largest moves are O by 0.48 Å, O by 0.37 Å, O by 0.37 Å and O by 0.34 Å.", "nearest_atoms_Å": ["Hf 1.15 1.31 0.01", "O 0.70 0.05 -1.45", "O 0.14 0.28 1.49", "O 2.76 0.27 0.90", "O 2.69 2.46 -0.95", "O 0.42 2.94 1.29", "O -0.08 2.60 -1.39", "O 0.37 -3.01 1.24", "O -2.67 0.39 -1.26", "O -2.87 -2.59 1.52", "O -2.42 -2.86 -1.74"]}, "Bader_charges_and_volumes_in_HSE06": "Hf +2.71 e and 10.7 Å³; the perfect host's O -1.49 e and 16.2 Å³; the perfect host's Y +2.23 e and 12.8 Å³", "elastic_dipole_eV": {"HSE06": [3.0, 4.0, 1.1, 4.6, -3.4, -2.0], "DD-r²SCAN": [2.6, 3.7, 0.7, 5.0, -3.8, -2.3], "r²SCAN": [2.1, 3.2, 0.3, 4.6, -3.5, -2.1]}, "relaxation_volume_Å3": {"HSE06": 2.9, "DD-r²SCAN": 2.4, "r²SCAN": 2.0}, "relaxation_volume_with_the_Fermi_level_at_the_conduction_band_Å3": {"HSE06": -6.4, "DD-r²SCAN": -6.9, "r²SCAN": -6.7}, "slopes_of_the_formation_energy": {"meV_per_%_of_biaxial_strain": {"(0 0 1)": {"HSE06": -58, "DD-r²SCAN": -56, "r²SCAN": -50}, "(0 1 0)": {"HSE06": -2, "DD-r²SCAN": 4, "r²SCAN": 9}, "(1 0 0)": {"HSE06": -22, "DD-r²SCAN": -19, "r²SCAN": -14}}, "meV_per_%_of_strain_under_uniaxial_stress": {"[1 1 0]": {"HSE06": 1, "DD-r²SCAN": 4, "r²SCAN": 4}, "[1 -1 0]": {"HSE06": -47, "DD-r²SCAN": -49, "r²SCAN": -45}, "[1 0 -1]": {"HSE06": -42, "DD-r²SCAN": -43, "r²SCAN": -38}, "[1 0 1]": {"HSE06": 40, "DD-r²SCAN": 47, "r²SCAN": 45}, "[0 1 -1]": {"HSE06": 46, "DD-r²SCAN": 52, "r²SCAN": 50}, "[0 1 1]": {"HSE06": -64, "DD-r²SCAN": -67, "r²SCAN": -61}}}}], "agreement_of_the_methods": "Each of the defect's volumes and slopes has 3 methods. Of the 10 that aren't close to zero, they differ on the sign of 1 (the biaxial slope for the charge -2 on (0 1 0)), and their range is a median 13% of the largest size.", "series_in_HSE06": {"hydrostatic_pressure": {"volume_change_%": [-1.5, 0.0, 1.5], "pressure_GPa": [2.31, 0.0, -2.16], "band_gap_eV": [5.75, 5.685, 5.621], "charge_-2": {"change_in_formation_energy_meV": [33, 0, -44], "mean_distance_from_Hf_to_its_5_nearest_O_Å": [2.095, 2.103, 2.111], "mean_distance_from_an_empty_site_of_Y_to_its_neighbours_Å": [2.592, 2.622, 2.651]}}, "biaxial_strain_on_(0 0 1)_unless_another_is_named": {"strain_%": [-2.0, -1.0, 0.0, 1.0, 2.0], "stress_GPa": [-4.82, -2.34, 0.0, 2.22, 4.31], "volume_change_per_unit_strain": 1.02, "band_gap_eV": [5.732, 5.714, 5.685, 5.617, 5.537], "rise_of_the_valence_top_beyond_its_mean_slope_meV": [33, 13, 0, 23, 56], "charge_-2": {"plane": ["(0 1 0)", "(0 1 0)", null, "(0 0 1)", "(0 0 1)"], "change_in_formation_energy_meV": [-124, -40, 0, -116, -276], "mean_distance_from_Hf_to_its_5_nearest_O_Å": [2.088, 2.096, 2.103, 2.106, 2.11], "mean_distance_from_an_empty_site_of_Y_to_its_neighbours_Å": [2.586, 2.603, 2.622, 2.644, 2.667]}}, "uniaxial_stress_along_[1 1 0]_unless_another_is_named": {"strain_%": [-1.0, 0.0, 1.0], "stress_GPa": [-1.86, 0.0, 1.8], "volume_change_per_unit_strain": 0.41, "band_gap_eV": [5.696, 5.685, 5.658], "rise_of_the_valence_top_beyond_its_mean_slope_meV": [5, 0, 8], "charge_-2": {"direction": ["[0 1 -1]", null, "[0 1 1]"], "change_in_formation_energy_meV": [-63, 0, -84], "mean_distance_from_Hf_to_its_5_nearest_O_Å": [2.103, 2.103, 2.107], "mean_distance_from_an_empty_site_of_Y_to_its_neighbours_Å": [2.615, 2.622, 2.63]}}}, "run_times": ["HSE06 relaxation and search for lower states of the perfect supercell, in the DFT code (160 atoms): 39 s on one H200.", "HSE06 relaxation and search for lower states, in the DFT code (159 atoms): 41 s on one H100.", "HSE06 relaxations and searches for lower states under strain of the perfect supercell, in the DFT code, 3 runs (160 atoms): 62 to 116 s each on one H200.", "HSE06 relaxations and searches for lower states under strain of the perfect supercell, in the DFT code, 2 runs (160 atoms): 76 to 123 s each on one H100.", "HSE06 relaxations and searches for lower states under strain, in the DFT code (159 atoms): 344 s on one H100.", "DD-r²SCAN relaxation and search for lower states of the perfect supercell, in the DFT code (160 atoms): 51 s on one H200.", "DD-r²SCAN relaxation and search for lower states, in the DFT code (159 atoms): 72 s on one H100.", "r²SCAN relaxation and search for lower states of the perfect supercell, in the DFT code (160 atoms): 117 s on 16 vCPUs (AMD EPYC).", "r²SCAN relaxation and search for lower states, in the DFT code (159 atoms): 248 s on 16 vCPUs (Intel Xeon 6975P-C)."]}